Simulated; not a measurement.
{"formula": "LaGaN", "space_group": "R-3m", "property": "orbital make-up of the electronic states", "method": {"name": "r²SCAN, with Löwdin's projections of the states", "program": "our DFT code", "known_error": "In our tests on 61 crystals, our DFT code and VASP agreed within 0.05 eV on a centre and 1 point on a share nine times in ten, but another choice of orbitals often changes a share by 10 to 60% of itself, and typically moves a centre by 0.1 eV, or by 0.3 for an early metal's d and 0.7 for a metal's p."}, "notes": ["Our DFT code projects the states on free atoms' orbitals, made orthogonal by Löwdin's method, and our own script averages over energy, so counts and shares are approximate.", "A shell's centre is the mean energy of the middle 80% of its filled states, over all its element's atoms, and its marks are the means around their 10% and 90% points. Its count includes its share of the bonds, so a formally empty shell has one too.", "What a shell has below the lowest energy that is counted, as in the 2s bands of N, O and F, is left out, so its count can be short.", "Energies are from the Fermi level, and states are counted down to −12 eV, or −17 for Ga 4s. A shell may have gaps between its marks, so its centre is a mean and needn't be a level. Weight in a distant band can pull a mark far out, and the centre too.", "Densities of states are of both spins, and are converged to about 5%, except beside narrow peaks and in dips. Those at the Fermi level are averaged over about 0.1 eV, so beside a steep edge they take in its tail.", "The rest of the states lies in shells that aren't named, such as most elements' outer s, or in no orbital, as between the atoms. Most metals' empty p shells aren't projected on, so their neighbours' counts and shares take in part of that weight.", "The d shell of La is wide enough to take in part of the neighbours' states, so its weight in the filled states and at the Fermi level can be too high.", "The f shell of La is empty in the free atom, so its count is mixed in from other states, and its weight in the filled states and at the Fermi level depends much on the projection."], "caution": "The crystal's structure or ground state is in some doubt; see the notes after the results.", "structure": {"cell": {"a": 4.38, "c": 20.887}, "sites": [["La", "6c", 0, 0, 0.1036], ["Ga", "6c", 0, 0, 0.3183], ["N", "6c", 0, 0, 0.2198]], "relaxed_in": "r²SCAN", "starting_structure": "a guess, made by putting other elements into another crystal's structure, and relaxing or resizing it with learned potentials"}, "values": {"filled_shells": {"La 5d": {"electrons_per_atom": 1.6, "centre_eV": -3.52, "lower_mark_eV": -6.4, "upper_mark_eV": -1.9}, "La 4f": {"electrons_per_atom": 0.2, "centre_eV": -2.75, "lower_mark_eV": -4.8, "upper_mark_eV": -1.1}, "Ga 4s": {"electrons_per_atom": 0.9, "centre_eV": -7.18, "lower_mark_eV": -9.9, "upper_mark_eV": -3.5}, "Ga 4p": {"electrons_per_atom": 1.8, "centre_eV": -3.36, "lower_mark_eV": -7.1, "upper_mark_eV": -1.3}, "N 2p": {"electrons_per_atom": 3.9, "centre_eV": -3.35, "lower_mark_eV": -4.8, "upper_mark_eV": -2.2}}, "states_at_the_fermi_level_per_eV_per_atom": 0.035, "mean_states_per_eV_per_atom_in_ranges_from_the_fermi_level": {"−1.5 to 0 eV": 0.099, "−0.3 to 0 eV": 0.03, "0 to 0.3 eV": 0.055, "0 to 1.5 eV": 0.39}, "shares_at_the_fermi_level_percent": {"Ga 4p": 49, "La 4f": 13, "La 5d": 13, "N 2p": 6, "Ga 4s": 3, "the rest": 16}, "states_at_the_fermi_level_per_eV_per_atom_of_its_element": {"La 5d": 0.013, "La 4f": 0.014, "Ga 4s": 0.003, "Ga 4p": 0.051, "N 2p": 0.006}}, "ground_state": {"method": "r²SCAN", "program": "our DFT code", "energy_above_hull_meV_per_atom": 0, "magnetic_order": "none"}, "notes_on_the_results": {"notes": ["Within 1.5 eV of the Fermi level the density of states, per eV and atom and averaged over about 0.1 eV, is highest (1.24) at the upper end of that range. Within 1.5 eV of the Fermi level it is lowest (0.024) at −0.05 eV.", "The remaining notes are on the crystal's structure and ground state.", "The ground state's bands, in r²SCAN, touch or overlap only slightly, and that functional can close a real gap."]}, "run_times": {"this_property": ["Our DFT code, r²SCAN single point with density of states (6 atoms, 10×10×10 k-mesh, 18×18×18 k-mesh for the density of states): 17 s on 16 vCPUs (AMD EPYC)."]}}